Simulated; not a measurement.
{"material": "Fm-3m NiO(100) on I4₁/a BaMoO₄(001)", "family": "junctions of semiconductors and insulators", "design": {"substrate": "BaMoO4", "film": "NiO", "fit": 1}, "method": "One abrupt interface between two stoichiometric slabs in vacuum, at 0 K, with the film strained to the substrate. Indices are on the axes of each space group's standard setting. Each crystal was relaxed beforehand in r²SCAN+rVV10 in VASP. The learned potential PET-MAD ranked its faces and endings, and with D3 chose the arrangement, and but for magnetic metals and some other magnets set the film's thinning and inner displacements and each slab's far face, which DFT holds as they are. r²SCAN+rVV10 in our DFT code (PAW, 480 eV, dipole correction) relaxed up to 6 Å on each side of the interface, and the same atoms of each slab alone, for up to three pairs of endings. The values are those of the pair with the highest work of separation less the cost of its two cuts, which is the potential's less what the bare slabs gain in DFT. Band edges are those of the unstrained bulk crystals in HSE06, plus any spin–orbit shift from r²SCAN in VASP, lined up by the atoms' potentials in each slab's middle, and followed to the interface along any field there.", "check_against_measurements": {"summary": "The valence offsets were compared with published measurements on 103 pairs, whatever face was measured, and the conduction offsets on 40, many of them derived from measured gaps. They were 0.91 and 0.93 eV off (root mean square). Half of the valence offsets were within 0.38 eV, but 19 missed by over 1 eV, and the worst by 3.9 eV. Sorted afterwards, those with a face that is said to be made neutral by a partly filled plane, or with a warning of a field, did no better than predicting no change, and those with a gap of over 6 eV were about 1.2 eV off. The work and the dipole are unchecked. About a fifth of the library was added after this comparison: most of its magnets, ordered alloys and semimetals, every crystal of over 24 atoms, and those with Pr, Nd or a noble gas.", "properties": {"valence offset": {"bar": "missed, with a mean error in a change of 0.92 eV, against a bar of 0.35 and 1.76 for predicting no change", "least_change_taken_as_resolved": "0.95 eV"}, "conduction offset": {"bar": "missed, with a mean error in a change of 0.70 eV, against a bar of 0.35 and 1.42 for predicting no change", "least_change_taken_as_resolved": "0.95 eV"}}}, "known_limit": "Our DFT code often warns that a k-mesh, which is shifted off Γ, lacks the crystal's symmetry. For 107 bulk crystals with that warning, the HSE06 gaps were within 0.1 eV of VASP's. Its effect on the slabs is untested.", "warnings": ["HSE06 can miss a magnet's gap by over 1 eV. It makes those of iron(III)'s and chromium(III)'s oxides too wide, and those of manganese(II)'s compounds too narrow.", "Nothing tests how far the two crystals would react in time, or whether this interface could be grown. Other faces, endings or oxygen contents can give very different values."], "substrate": {"formula": "BaMoO4", "space_group": "I4_1/a", "lattice_lengths_A": [5.588, 5.588, 12.626], "face": "(001)", "cells_in_the_ending": 1, "outer_planes_before_relaxing": "O₂, BaMo at 1.0 Å, O₂ at 2.0 Å", "on_the_relaxed_bare_face": "each element's outermost atom lies at a depth of 0.0 Å for O, 0.9 Å for Ba and 1.0 Å for Mo", "hse06_gap_eV": 5.52, "r2scan_rvv10_gap_without_spin_orbit_coupling_eV": 4.45, "spin_orbit_coupling_included": true, "bare_ionisation_energy_eV": 7.99, "bare_electron_affinity_eV": 2.47}, "film": {"formula": "NiO", "space_group": "Fm-3m", "lattice_lengths_A": [4.149, 4.149, 4.149], "face": "(100)", "cells_in_the_ending": 1, "outer_planes_before_relaxing": "Ni₂O₂, Ni₂O₂ at 2.1 Å", "on_the_relaxed_bare_face": "each element's outermost atom lies at a depth of 0.0 Å for O and 0.0 Å for Ni", "space_group_note": "The group is that without the spins. The cell was relaxed in a magnetic order of lower symmetry.", "note": "The lattice lengths are the unstrained crystal's, and the bare levels the strained film's.", "hse06_gap_eV": 4.63, "r2scan_rvv10_gap_without_spin_orbit_coupling_eV": 2.4, "spin_orbit_coupling_included": false, "bare_ionisation_energy_eV": 5.97, "bare_electron_affinity_eV": 1.34}, "fit": "2 cells of NiO(100) on 1 of BaMoO₄(001), with [011] along [100], in 31.2 Å² and 108 atoms; the film is strained by −4.7% and −4.8% in the plane and +2.8% along its normal", "values": {"valence_offset_eV": 2.32, "conduction_offset_eV": 1.43, "work_of_separation_J_per_m2": 0.8, "shortest_distance_across_A": 2.16, "interface_dipole_eV": 0.3, "alignment": "staggered (type II), with the lower conduction edge in BaMoO₄ and the higher valence edge in NiO"}, "standard_errors": {}, "definitions": {"valence_offset_eV": "The film's valence edge less the substrate's.", "conduction_offset_eV": "The film's conduction edge less the substrate's.", "work_of_separation_J_per_m2": "The energy to part the interface into two relaxed slabs, with the film still strained.", "shortest_distance_across_A": "The shortest distance between an atom of the substrate and one of the film.", "interface_dipole_eV": "How far joining raises the film's levels against the substrate's, from where a common vacuum level puts them."}, "search": ["the learned potential PET-MAD, with D3's dispersion, relaxed 32 placings, and has a work of separation of 0.95 J/m² for this one", "BaMoO₄ ends, before relaxing and in one cell of its face, in O₂, BaMo at 1.0 Å, O₂ at 2.0 Å", "NiO ends, before relaxing and in one cell of its face, in Ni₂O₂, Ni₂O₂ at 2.1 Å", "the potential has no spin, and was given Mg in place of Ni"], "other_endings": [], "bonding": "shortest distance across 2.16 Å (Ni–O, the film's atom first); contacts within 1.17 times their covalent radii and 0.7 Å of both atoms' shortest: Ni–O 6.4 per nm² at 2.16–2.17 Å, O–Ba 3.2 per nm² at 2.72 Å", "magnetism": ["bulk NiO is antiferromagnetic, with 1.6 µB on Ni, which came lowest from 3 collinear starts in VASP's r²SCAN before it was relaxed, by 170 meV for each magnetic atom; longer and non-collinear orders weren't tried, and the real crystal's may differ", "in our DFT code's spheres, which differ from VASP's, its magnetic atoms nearest the interface have 1.5 to 1.6 µB on Ni, against 1.5 µB on Ni at the bare face; inside the slab they have 1.5 µB on Ni", "NiO's cells are counted as magnetic ones, and its slab's moments needn't cancel", "with spins started as in the bulk, the joined cell has 0.0 µB, and its parts 0.0"], "moments_of_the_structures_atoms_bohr_magnetons": [0.0, 0.0, 0.0, 0.0, -0.0, 0.0, -0.0, 0.0, -0.0, 0.0, -0.0, 0.0, 0.0, -0.0, -0.0, -0.0, 0.0, -0.0, -0.0, -0.0, -0.0, 0.0, 0.0, 0.0, -0.0, 0.0, -0.0, 0.0, 0.0, -0.0, 0.0, -0.0, 0.0, -0.0, -0.01, 0.01, 1.51, 0.06, -1.51, -0.06, 1.53, -0.03, -1.53, 0.03, 1.52, -0.0, -1.52, 0.0, 1.53, -0.0, -1.53, 0.0, 1.52, -0.0, -1.52, -0.0, 1.52, -0.0, -1.52, -0.0, 1.52, 0.03, -1.52, 0.01, 1.5, 0.04, -1.53, 0.01, 1.49, -0.07, -1.55, 0.03, 1.51, 0.06, -1.51, -0.06, 1.53, -0.03, -1.53, 0.03, 1.52, -0.0, -1.52, 0.0, 1.53, -0.0, -1.53, 0.0, 1.52, -0.0, -1.52, 0.0, 1.53, 0.0, -1.52, 0.0, 1.52, -0.01, -1.52, 0.01, 1.53, -0.01, -1.54, -0.04, 1.55, -0.07, -1.49, 0.06], "structure": {"cell_A": [[5.588, 0.0, 0.0], [0.0, 5.588, 0.0], [0.0, 0.0, 50.4]], "symbols": "O O Ba Mo O O O O Ba Mo O O O O Ba Mo O O O O Ba Mo O O O O Ba Mo O O O O Ba Mo O O Ni O Ni O Ni O Ni O Ni O Ni O Ni O Ni O Ni O Ni O Ni O Ni O Ni O Ni O Ni O Ni O Ni O Ni O Ni O Ni O Ni O Ni O Ni O Ni O Ni O Ni O Ni O Ni O Ni O Ni O Ni O Ni O Ni O Ni O Ni O Ni O", "substrate_atoms": 36, "positions_from_the_learned_potential_A": [[1.22, 3.56, 6.54], [4.35, 2.03, 6.55], [2.79, 5.59, 7.48], [5.58, 2.79, 7.54], [4.81, 4.1, 8.48], [0.78, 1.48, 8.47], [3.49, 1.49, 9.65], [2.09, 4.09, 9.65], [5.59, 0.0, 10.63], [2.79, 2.79, 10.63], [1.5, 2.1, 11.62], [4.09, 3.49, 11.62], [4.09, 0.69, 12.79], [1.5, 4.9, 12.79], [0.0, 2.79, 13.78], [2.79, 0.0, 13.78], [2.1, 1.3, 14.78], [3.49, 4.29, 14.78], [0.69, 4.29, 15.95], [4.9, 1.3, 15.95], [2.79, 2.79, 16.94], [0.0, 0.0, 16.94], [4.29, 4.9, 17.93], [1.3, 0.69, 17.93], [1.3, 3.49, 19.1], [4.29, 2.1, 19.1], [2.79, 0.0, 20.01], [0.0, 2.79, 20.08], [4.86, 4.07, 21.1], [0.73, 1.52, 21.1], [3.58, 1.5, 22.21], [2.02, 4.09, 22.23], [0.0, 0.0, 23.2], [2.81, 2.79, 23.14], [1.6, 2.0, 24.17], [4.04, 3.56, 24.17], [1.43, 4.17, 43.85], [0.03, 2.77, 43.86], [1.43, 1.38, 43.85], [0.03, 5.57, 43.86], [0.03, 2.77, 41.69], [1.43, 1.38, 41.67], [0.03, 5.57, 41.68], [1.43, 4.17, 41.67], [1.43, 1.38, 39.52], [0.03, 5.57, 39.5], [1.43, 4.17, 39.52], [0.03, 2.77, 39.5], [0.03, 5.57, 37.35], [1.43, 4.17, 37.35], [0.03, 2.77, 37.35], [1.43, 1.38, 37.35], [1.43, 4.17, 35.22], [0.03, 2.77, 35.22], [1.43, 1.37, 35.22], [0.03, 5.56, 35.22], [0.03, 2.76, 33.09], [1.43, 1.37, 33.09], [0.03, 5.56, 33.09], [1.43, 4.16, 33.09], [1.43, 1.37, 30.9], [0.03, 5.56, 30.96], [1.43, 4.16, 30.91], [0.03, 2.76, 30.96], [0.03, 5.56, 28.83], [1.42, 4.18, 28.75], [0.03, 2.76, 28.7], [1.42, 1.36, 28.82], [1.42, 4.17, 26.64], [0.03, 2.76, 26.63], [1.45, 1.41, 26.25], [0.03, 5.56, 26.17], [4.22, 4.17, 43.85], [2.82, 2.77, 43.86], [4.22, 1.38, 43.85], [2.82, 5.57, 43.86], [2.83, 2.77, 41.69], [4.22, 1.38, 41.67], [2.83, 5.57, 41.68], [4.22, 4.17, 41.67], [4.22, 1.38, 39.52], [2.83, 5.57, 39.5], [4.22, 4.17, 39.52], [2.83, 2.77, 39.5], [2.83, 5.57, 37.35], [4.22, 4.17, 37.35], [2.83, 2.77, 37.35], [4.22, 1.38, 37.35], [4.22, 4.17, 35.22], [2.83, 2.77, 35.22], [4.22, 1.37, 35.22], [2.83, 5.56, 35.22], [2.83, 2.76, 33.09], [4.22, 1.37, 33.09], [2.83, 5.56, 33.09], [4.22, 4.16, 33.09], [4.22, 1.37, 30.91], [2.83, 5.56, 30.96], [4.22, 4.16, 30.9], [2.83, 2.76, 30.95], [2.82, 5.56, 28.68], [4.23, 4.17, 28.82], [2.83, 2.76, 28.7], [4.23, 1.35, 28.75], [4.2, 4.12, 26.25], [2.83, 2.76, 26.66], [4.23, 1.36, 26.64], [2.83, 5.56, 26.53]], "relaxed_positions_A": [[1.22, 3.56, 6.54], [4.35, 2.03, 6.55], [2.79, 5.59, 7.48], [5.58, 2.79, 7.54], [4.81, 4.1, 8.48], [0.78, 1.48, 8.47], [3.49, 1.49, 9.65], [2.09, 4.09, 9.65], [5.59, 0.0, 10.63], [2.79, 2.79, 10.63], [1.5, 2.1, 11.62], [4.09, 3.49, 11.62], [4.09, 0.69, 12.79], [1.5, 4.9, 12.79], [0.0, 2.79, 13.78], [2.79, 0.0, 13.78], [2.1, 1.3, 14.78], [3.49, 4.29, 14.78], [0.69, 4.29, 15.95], [4.9, 1.3, 15.95], [2.79, 2.79, 16.94], [0.0, 0.0, 16.94], [4.29, 4.9, 17.93], [1.3, 0.69, 17.93], [1.3, 3.49, 19.1], [4.29, 2.1, 19.1], [2.8, -0.0, 20.11], [0.0, 2.79, 20.1], [4.89, 4.08, 21.1], [0.71, 1.51, 21.1], [3.58, 1.51, 22.26], [2.03, 4.08, 22.29], [0.01, -0.01, 23.37], [2.81, 2.78, 23.23], [1.6, 1.99, 24.25], [4.03, 3.55, 24.25], [1.43, 4.19, 43.75], [0.03, 2.79, 43.75], [1.42, 1.4, 43.75], [0.03, 5.59, 43.75], [0.03, 2.79, 41.58], [1.43, 1.39, 41.56], [0.03, 5.59, 41.58], [1.43, 4.19, 41.56], [1.43, 1.4, 39.42], [0.03, 5.59, 39.4], [1.43, 4.19, 39.42], [0.03, 2.79, 39.4], [0.03, 5.59, 37.25], [1.43, 4.19, 37.25], [0.03, 2.79, 37.25], [1.43, 1.4, 37.25], [1.43, 4.18, 35.12], [0.03, 2.79, 35.12], [1.43, 1.39, 35.12], [0.03, 5.58, 35.12], [0.03, 2.78, 32.99], [1.43, 1.39, 32.99], [0.03, 5.58, 32.99], [1.43, 4.18, 32.99], [1.43, 1.38, 30.84], [0.03, 5.57, 30.86], [1.43, 4.17, 30.85], [0.03, 2.77, 30.85], [0.03, 5.55, 28.75], [1.42, 4.18, 28.7], [0.03, 2.76, 28.68], [1.42, 1.35, 28.7], [1.4, 4.18, 26.63], [0.02, 2.76, 26.62], [1.44, 1.41, 26.34], [0.03, 5.56, 26.08], [4.22, 4.19, 43.75], [2.82, 2.79, 43.75], [4.22, 1.4, 43.75], [2.82, 5.59, 43.75], [2.83, 2.79, 41.58], [4.22, 1.39, 41.56], [2.83, 5.59, 41.58], [4.22, 4.19, 41.56], [4.22, 1.4, 39.42], [2.83, 5.59, 39.4], [4.22, 4.19, 39.42], [2.83, 2.79, 39.4], [2.83, 5.59, 37.25], [4.22, 4.19, 37.25], [2.83, 2.79, 37.25], [4.22, 1.4, 37.25], [4.22, 4.18, 35.12], [2.83, 2.79, 35.12], [4.22, 1.39, 35.12], [2.83, 5.58, 35.12], [2.83, 2.78, 32.99], [4.22, 1.39, 32.99], [2.83, 5.58, 32.99], [4.22, 4.18, 32.99], [4.22, 1.38, 30.85], [2.83, 5.57, 30.85], [4.22, 4.17, 30.83], [2.83, 2.77, 30.85], [2.83, 5.56, 28.65], [4.23, 4.18, 28.7], [2.82, 2.76, 28.71], [4.23, 1.35, 28.7], [4.2, 4.11, 26.33], [2.82, 2.76, 26.71], [4.24, 1.34, 26.63], [2.82, 5.56, 26.51]], "largest_force_eV_per_A": 0.065}, "notes_on_the_results": {"warnings": ["In the slab of NiO, the elements' potentials have shifted from the bulk's by amounts that differ by 0.30 eV, and their mean places its edges."]}, "run_times": ["structure search with the learned potential PET-MAD and D3 (108 atoms): 304 s on 16 vCPUs (AMD EPYC).", "r²SCAN+rVV10 potentials and edges of a bulk crystal in our DFT code, 2 runs (4 to 12 atoms): 6 to 7 s each on 16 vCPUs (AMD EPYC).", "HSE06 band edges of a bulk crystal in our DFT code, 2 runs (4 to 12 atoms): 9 s each on 16 vCPUs (AMD EPYC).", "r²SCAN+rVV10 relaxation of a slab in our DFT code, 3 runs (36 to 108 atoms): 85 to 3,307 s each on 16 vCPUs (Intel Xeon).", "r²SCAN+rVV10 single point of a slab in our DFT code, 3 runs (36 to 108 atoms): 13 to 414 s each on 16 vCPUs (AMD EPYC, Intel Xeon)."]}